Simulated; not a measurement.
{"formula": "RaMnN2", "space_group": "Cmce", "property": "magnetocrystalline anisotropy and orbital moments", "method": {"name": "r²SCAN with spin–orbit coupling, in the projected form, by second variation, summed by tetrahedra, without the spins' canting", "program": "dft", "known_error": "On 20 ferromagnetic metals in our tests, given their measured structures and orders, it had the measured easy direction for 16 and the anisotropy constant within a factor of two for 10, but another order can reverse its sign. r²SCAN has no unique form for spins that can tilt. On 60 random magnets with small cells, in the DFT code but with smearing, older PAW data and coarser k-meshes, the spin–orbit part in its multicollinear form, which we trust less, differed from the projected form's by a median of 21%, and had the other sign for 6."}, "notes": ["In the calculated order, spins are opposed in all of the Mn–Mn pairs at 2.46 Å and in none at 3.46 Å. The real crystal's pattern can be another.", "With so heavy an element, second variation can be a third off a self-consistent result.", "The anisotropy is for 0 K, and includes the dipolar energy. We haven't tested the orbital moments against measurements.", "An element's sites are numbered as they come in the structure.", "The remaining notes are on the crystal's structure and ground state.", "Nearly all the compounds of Ra from which the hull is built are copies of like elements' compounds, so a missing competing phase is likelier than usual.", "r²SCAN can give a metal moments that are too large, or that the real one lacks, and can choose the wrong order."], "structure": {"cell": {"a": 5.923, "b": 11.616, "c": 7.931}, "sites": [["Ra", "8f", 0, 0.1587, 0.0633], ["Mn", "8f", 0, 0.0497, 0.6371], ["N", "8e", 0.25, 0.4079, 0.25], ["N", "8f", 0, 0.1068, 0.4196]], "relaxed_in": "r²SCAN", "starting_structure": "a guess, made by putting other elements into another crystal's structure, with its cell estimated from like compounds, by learned potentials and a fit to DFT's volumes"}, "values": {"anisotropy_constant_MJ_per_m3": 0.13, "anisotropy_energy_meV_per_magnetic_atom": 0.056, "easy_axis": "c", "hard_axis": "a", "direction_is_clear_of_the_k_point_error": true, "orbital_moments_μB": {"spins along c": {"Mn": -0.004, "N1": -0.002}, "spins along b": {"Mn": -0.009, "N1": -0.003}}}, "ground_state": {"method": "r²SCAN", "program": "dft", "energy_above_hull_meV_per_atom": 0, "magnetic_order": "antiferromagnetic"}, "notes_on_the_results": {"notes": ["Spin–orbit coupling is added to the collinear state by second variation. In r²SCAN the spin moments within atomic spheres are Mn ±1.99, N1 ±0.13 μB.", "The easiest direction is c. Spins along b cost 0.056 meV per magnetic atom more, and along a, the hardest, 0.151. The barrier between the first two is K = 0.132 MJ/m³, to within about 0.028 from the k-points and how they are summed.", "In meV per magnetic atom, the energy along b less that along c is made of +0.077 from spin–orbit coupling in second variation with smearing, −0.001 from removing the smearing and −0.019 from the dipolar fields between the atoms (without a sample's shape). Half the change in each element's spin–orbit energy is Ra +0.012, Mn +0.065, N +0.004. That splits what two elements cause together equally between them, and would add up to the first part if second order were exact.", "Orbital moments are means over a site's atoms, projected on orthogonalised (Löwdin) atomic orbitals, in second variation, and positive where parallel to the atom's spin.", "The dipolar part is summed over the spin density of the run without spin–orbit coupling. It leaves out each atom's field on itself, taking an atom to be all the points that lie nearest to it. With touching spheres as the atoms, it would be −0.022 meV per magnetic atom, in place of −0.019.", "In its projected form, r²SCAN sees the spin density only along the direction that is being tested, so a tilt of the spins away from that direction has no exchange field. Symmetry lets the spins cant when they lie along some of these directions. The projected form leaves out the energy of that canting, which can exceed the whole anisotropy, and reverse its sign.", "The finest k-mesh has 1,960 points. The directions' energies are summed on it by tetrahedra, which have no smearing but converge more slowly with the k-mesh. The density, the spin and orbital moments and the elements' shares have a Gaussian smearing of 0.1 eV. The PAW data and the cutoff, of 561 eV, are the defaults of the DFT code."]}, "run_times": {"this_property": ["r²SCAN single point (16 atoms, 245 k-points, spin-polarised): 59 s on 8 vCPUs (Intel Xeon).", "NumPy and SciPy, dipolar sum over the spin density: 9 s on 8 vCPUs (Intel Xeon).", "r²SCAN single point with force-theorem magnetic anisotropy, continued from the converged state (16 atoms, 245 k-points, 1,960-point k-mesh for the non-self-consistent bands, spin-polarised): 9.2 min on 8 vCPUs (Intel Xeon).", "Together these used 83 vCPU-minutes."]}}